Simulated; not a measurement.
{"title": "Ordered monolayers of R–COOH (R = octyl) on bare Rh(111)", "method": "Plane-wave PAW DFT in VASP 6.6.1, at 0 K with no vibrations. rev-vdW-DF2 relaxed the structures, and r²SCAN+rVV10, optB88-vdW and BEEF-vdW are single points on those. The three vdW-DFs use VASP's recommended PAW datasets at 500 eV, and r²SCAN+rVV10 harder ones at 600 eV. The single points have real-space projectors, a dipole correction and on a metal a finer mesh of k-points than the relaxations. Smearing is Gaussian, of 0.15 eV on a metal and otherwise 0.03, and energies are extrapolated to none. At each density, rigid molecules with extended chains were packed from random starts, the learned potential PET-MAD-S with D3 relaxed and varied the best of those, and DFT relaxed the lowest few. The free molecule is the lowest of up to four conformers, with its chain extended.", "known_errors": "This kind of calculation missed our marks against measured monolayers, each of which was compared at its measured density, or else at the one with the lowest energy per molecule. For 33 layers the change of work function was off by 0.5 to 0.6 eV (69 to 87%, by the functional), mostly too negative, which is about as poor as guessing one value. Only 8 of those were measured from a clean face, and there rev-vdW-DF2 was off by 0.4 eV (56%). The tilts of 22 were off by 23° (109%), mostly too large. The thicknesses of 13 were off by 18%, and the densities of 18 by 19%, both mostly too small. The energies are unchecked. A second, harder search of 55 random layers found a packing over 0.1 eV lower for 3 of them, by up to 0.3 eV (16%). It moved their changes of work function, which depend strongly on the packing, by about 0.14 eV (12%) on average, and by up to 1.6 eV. Finer k-points moved 16 layers' energies by at most 0.02 eV (0.3% on average). The layer is a perfect crystal with at most three molecules in its cell, on a flat face. So small a cell can space the heads unevenly, which overstates a layer's crowding. A real layer has disordered chains, domains and pinholes, and may rebuild the face, as thiolates do on Cu, Ag and Au by binding adatoms. The search started from the stated form of the head, with acidic protons free to move, so another form may be lower. No barrier to forming the layer, or to its falling apart, was calculated. The energies leave out the entropy that a gas loses on binding, and any solvent, so they don't by themselves say which density forms. ", "face": {"name": "bare Rh(111)", "made": "The slab was cut from the bulk crystal, with 4 atomic layers. The lowest 2 are held at the bulk's places. It keeps the lattice constants of r²SCAN+rVV10, and was relaxed again in each layer's own cell.", "caveat": "In r²SCAN+rVV10 this slab is slightly lower with weak magnetic moments, which are probably an artefact of the functional."}, "molecule": {"formula": "C₉H₁₈O₂", "smiles": "OC(=O)CCCCCCCC", "R": "octyl"}, "equation": "R–COOH → RCOO* + ½ H₂", "notation": "* marks what is on the face, and a negative energy is downhill from the clean face and the gas. A tilt is from the face's normal, and the thickness runs from the clean face's highest atom to each molecule's highest, both other than H, and is averaged over the cell's molecules. The change of work function is that of the vacuum level over the face, against that under the slab.", "layers": [{"molecules_per_nm²": 5.36, "area_per_molecule_Å²": 18.6, "molecules_in_the_cell": 1, "k_points": "10×10", "energy_of_the_equation_per_molecule_eV": {"rev-vdW-DF2": -1.41, "r²SCAN+rVV10": -1.59, "optB88-vdW": -1.79, "BEEF-vdW": -1.07}, "energy_per_area_in_rev-vdW-DF2_eV_per_nm²": -7.6, "change_of_work_function_eV": {"rev-vdW-DF2": -1.78, "r²SCAN+rVV10": -1.71, "optB88-vdW": -1.71, "BEEF-vdW": -1.56}, "work_function_of_the_clean_slab_eV": {"rev-vdW-DF2": 5.46, "r²SCAN+rVV10": 5.25, "optB88-vdW": 5.46, "BEEF-vdW": 5.36}, "tilt_of_each_tail_degrees": [7], "thickness_Å": 12.9, "gauche_bonds_within_the_cell's_tails": 0, "each_molecule's_bonds_to_the_face_Å": ["O–Rh 2.08, O–Rh 2.08"], "packings_relaxed_with_the_potential": 53, "DFT's_other_packings_above_it_eV_per_molecule": [0.01, 0.01]}, {"molecules_per_nm²": 4.6, "area_per_molecule_Å²": 21.7, "molecules_in_the_cell": 2, "k_points": "5×9", "energy_of_the_equation_per_molecule_eV": {"rev-vdW-DF2": -1.44, "r²SCAN+rVV10": -1.64, "optB88-vdW": -1.81, "BEEF-vdW": -0.97}, "energy_per_area_in_rev-vdW-DF2_eV_per_nm²": -6.6, "change_of_work_function_eV": {"rev-vdW-DF2": -1.65, "r²SCAN+rVV10": -1.58, "optB88-vdW": -1.6, "BEEF-vdW": -1.44}, "work_function_of_the_clean_slab_eV": {"rev-vdW-DF2": 5.46, "r²SCAN+rVV10": 5.25, "optB88-vdW": 5.46, "BEEF-vdW": 5.36}, "tilt_of_each_tail_degrees": [42, 37], "thickness_Å": 10.8, "gauche_bonds_within_the_cell's_tails": 0, "each_molecule's_bonds_to_the_face_Å": ["O–Rh 2.07, O–Rh 2.07", "O–Rh 2.08, O–Rh 2.10"], "packings_relaxed_with_the_potential": 80, "DFT's_other_packings_above_it_eV_per_molecule": [0.01, 0.1]}, {"molecules_per_nm²": 4.02, "area_per_molecule_Å²": 24.9, "molecules_in_the_cell": 1, "k_points": "9×9", "energy_of_the_equation_per_molecule_eV": {"rev-vdW-DF2": -1.45, "r²SCAN+rVV10": -1.66, "optB88-vdW": -1.81, "BEEF-vdW": -1.07}, "energy_per_area_in_rev-vdW-DF2_eV_per_nm²": -5.8, "change_of_work_function_eV": {"rev-vdW-DF2": -1.42, "r²SCAN+rVV10": -1.36, "optB88-vdW": -1.37, "BEEF-vdW": -1.22}, "work_function_of_the_clean_slab_eV": {"rev-vdW-DF2": 5.46, "r²SCAN+rVV10": 5.24, "optB88-vdW": 5.45, "BEEF-vdW": 5.35}, "tilt_of_each_tail_degrees": [46], "thickness_Å": 10.0, "gauche_bonds_within_the_cell's_tails": 0, "each_molecule's_bonds_to_the_face_Å": ["O–Rh 2.08, O–Rh 2.09"], "packings_relaxed_with_the_potential": 73, "DFT's_other_packings_above_it_eV_per_molecule": [0.01, 0.02]}], "between_the_densities": {"molecules_per_nm²_with_the_lowest_energy_per_molecule": {"rev-vdW-DF2": 4.02, "r²SCAN+rVV10": 4.02, "optB88-vdW": 4.02, "BEEF-vdW": 5.36}, "one_density_is_within_0.05_eV_of_the_lowest_in_every_method": true, "energy_of_each_added_molecule_eV": {"from 4.02 to 4.60 per nm²": {"rev-vdW-DF2": -1.4, "r²SCAN+rVV10": -1.5, "optB88-vdW": -1.8, "BEEF-vdW": -0.3}, "from 4.60 to 5.36 per nm²": {"rev-vdW-DF2": -1.3, "r²SCAN+rVV10": -1.3, "optB88-vdW": -1.7, "BEEF-vdW": -1.7}}, "note": "An added molecule's energy is a small difference between two layers, which magnifies their errors several times."}, "structure_of_one_layer": {"molecules_per_nm²": 4.6, "cell_Å": [[-6.696, -6.959, 0.0], [4.018, -2.32, 0.0], [0.0, 0.0, 36.0]], "atoms_Å": ["Rh 2.68 -3.09 1.00 held", "Rh 0.00 -1.55 3.19 held", "Rh 1.34 -2.32 5.36", "Rh 2.67 -3.08 7.48", "Rh 0.00 -3.09 1.00 held", "Rh 1.34 -3.87 3.19 held", "Rh -1.35 -2.33 5.38", "Rh -0.00 -3.08 7.58", "Rh -2.68 -7.73 1.00 held", "Rh -5.36 -6.19 3.19 held", "Rh -4.02 -6.95 5.39", "Rh -2.68 -7.73 7.50", "Rh 1.34 -0.77 1.00 held", "Rh 2.68 -1.55 3.19 held", "Rh -0.00 -0.00 5.35", "Rh 1.34 -0.77 7.57", "Rh -1.34 -5.41 1.00 held", "Rh 0.00 -6.19 3.19 held", "Rh -2.68 -4.64 5.36", "Rh -1.35 -5.42 7.48", "Rh -4.02 -5.41 1.00 held", "Rh -2.68 -6.19 3.19 held", "Rh -1.34 -6.96 5.35", "Rh -4.02 -5.41 7.59", "Rh -2.68 -3.09 1.00 held", "Rh -1.34 -3.87 3.19 held", "Rh 0.00 -4.63 5.38", "Rh -2.69 -3.10 7.60", "O 1.17 -0.88 9.63", "C 0.49 -1.79 10.20", "O 0.01 -2.84 9.64", "C 0.19 -1.60 11.66", "C -0.02 -0.13 12.05", "C -0.43 -0.01 13.51", "C -0.67 1.43 13.98", "C -1.12 1.48 15.43", "C -1.36 2.90 15.96", "C -1.83 2.91 17.42", "C -2.05 4.32 17.96", "H -0.71 -2.20 11.89", "H 1.02 -2.03 12.25", "H 0.91 0.43 11.85", "H -0.78 0.32 11.39", "H 0.33 -0.48 14.15", "H -1.36 -0.60 13.68", "H -1.42 1.91 13.33", "H 0.26 2.01 13.85", "H -2.05 0.89 15.55", "H -0.37 0.98 16.07", "H -0.43 3.49 15.87", "H -2.11 3.41 15.33", "H -2.76 2.33 17.50", "H -1.09 2.38 18.05", "H -2.78 4.87 17.35", "H -1.11 4.90 17.95", "H -2.42 4.31 19.00", "O -4.00 -5.23 9.67", "C -3.48 -4.22 10.26", "O -2.87 -3.25 9.69", "C -3.61 -4.21 11.77", "C -3.74 -2.81 12.38", "C -4.07 -2.86 13.88", "C -4.25 -1.48 14.52", "C -4.64 -1.52 16.00", "C -4.84 -0.13 16.61", "C -5.27 -0.16 18.07", "C -5.46 1.23 18.67", "H -4.49 -4.82 12.02", "H -2.73 -4.73 12.19", "H -2.81 -2.24 12.21", "H -4.53 -2.25 11.84", "H -3.28 -3.42 14.42", "H -5.00 -3.44 14.03", "H -5.03 -0.92 13.96", "H -3.32 -0.89 14.40", "H -5.57 -2.10 16.11", "H -3.86 -2.07 16.57", "H -3.90 0.45 16.51", "H -5.59 0.42 16.01", "H -6.21 -0.73 18.16", "H -4.52 -0.72 18.67", "H -6.18 1.82 18.07", "H -4.52 1.80 18.68", "H -5.84 1.19 19.70"]}, "run_times": ["rev-vdW-DF2 relaxation of a molecule in VASP, with the learned potential PET-MAD-S choosing the steps, 2 runs (29 atoms): 282 to 550 s each on 32 vCPUs (AMD EPYC, Intel Xeon).", "single points of a molecule in VASP, in rev-vdW-DF2, optB88-vdW, BEEF-vdW (29 atoms): 417 s on 32 vCPUs (AMD EPYC).", "single points of a molecule in VASP, in r²SCAN+rVV10 (29 atoms): 352 s on 32 vCPUs (AMD EPYC).", "rev-vdW-DF2 relaxation of a molecule in VASP, with the learned potential PET-MAD-S choosing the steps (2 atoms): 160 s on 8 vCPUs (AMD EPYC).", "single points of a molecule in VASP, in rev-vdW-DF2, optB88-vdW, BEEF-vdW (2 atoms): 206 s on 8 vCPUs (AMD EPYC).", "single points of a molecule in VASP, in r²SCAN+rVV10 (2 atoms): 183 s on 8 vCPUs (AMD EPYC).", "search over packings with the learned potential PET-MAD-S and D3, 2 runs (40 to 44 atoms): 214 to 310 s each on 16 vCPUs (AMD EPYC).", "rev-vdW-DF2 relaxation in VASP, with the learned potential PET-MAD-S choosing the steps, 14 runs (12 to 44 atoms): 808 to 6,574 s each on 16 vCPUs (AMD EPYC, Intel Xeon).", "single points in VASP, in rev-vdW-DF2, optB88-vdW, BEEF-vdW, 8 runs (12 to 44 atoms): 1,677 to 5,858 s each on 16 vCPUs (AMD EPYC, Intel Xeon).", "single points in VASP, in r²SCAN+rVV10, 6 runs (12 to 84 atoms): 1,604 to 7,178 s each on 32 vCPUs (AMD EPYC, Intel Xeon).", "single points in VASP, in rev-vdW-DF2, with spin, 2 runs (40 to 44 atoms): 907 to 1,532 s each on 16 vCPUs (AMD EPYC).", "search over packings with the learned potential PET-MAD-S and D3 (84 atoms): 679 s on 32 vCPUs (AMD EPYC).", "rev-vdW-DF2 relaxation in VASP, with the learned potential PET-MAD-S choosing the steps, 3 runs (84 atoms): 2,943 to 5,298 s each on 32 vCPUs (AMD EPYC, Intel Xeon).", "single points in VASP, in rev-vdW-DF2, optB88-vdW, BEEF-vdW, 2 runs (84 atoms): 5,369 to 6,024 s each on 32 vCPUs (AMD EPYC).", "single points in VASP, in rev-vdW-DF2, with spin (84 atoms): 1,337 s on 32 vCPUs (Intel Xeon)."]}